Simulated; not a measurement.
{"material": "amorphous Ge₂₁Sb₁₈Se₆₁", "family": "chalcogenide glasses", "design": {"Ge": 21, "As": 0, "Sb": 18, "Si": 0, "Ga": 0, "chalcogens": {"Se": 100}}, "nominal_atomic_percent": {"Ge": 21, "Sb": 18, "Se": 61.0}, "method": "One small cell of this glass, which a learned potential quenched from the melt. r²SCAN-D3 in the DFT code relaxed the atoms without spin, in a cell whose volume the potential had set, and HSE06 was run on the result. A gap lies between a cell's highest filled and lowest empty levels at Γ. The gap without tail states leaves about four orbitals per hundred atoms out of each band. The formation energy is from the elements' crystals, with no correction. The quench is many orders of magnitude faster than any real melt's, and the glass has no hydrogen or pores, so a deposited film may be denser or lighter. This composition may crystallise or unmix when it is really melted. In tests r²SCAN-D3 lowered the potential's resting cells by 20 to 75 meV/atom, so the potential's structures are approximate.", "check_against_measurements": "None of these values has been checked against measurements.", "atoms_in_the_cell": {"Ge": 16, "Sb": 14, "Se": 47}, "shows_crystalline_order": false, "formation_energy_ev_per_atom": -0.181, "r2scan_gap_ev": 0.997, "r2scan_gap_without_tail_states_ev": 1.678, "hse06_gap_ev": 1.455, "hse06_gap_without_tail_states_ev": 2.134, "relaxation": {"converged": true, "steps": 17, "energy_change_ev": -2.909, "largest_force_left_ev_per_angstrom": 0.067}, "structure_from_the_learned_potential": {"cubic_cell_side_angstrom": 13.322, "positions_angstrom": {"Ge": [[7.349, 5.292, 13.064], [0.332, 8.579, 0.541], [0.835, 3.796, 3.998], [7.508, 4.686, 8.697], [6.638, 12.773, 0.976], [2.258, 2.077, 5.272], [9.691, 10.334, 8.751], [3.657, 0.237, 7.431], [3.409, 11.602, 8.912], [11.134, 9.996, 5.472], [11.453, 2.021, 4.621], [0.085, 1.798, 1.26], [10.71, 5.403, 6.565], [2.76, 9.054, 7.115], [9.069, 7.147, 10.674], [13.185, 11.71, 13.316]], "Sb": [[5.294, 0.706, 4.087], [10.002, 0.459, 7.79], [3.944, 8.5, 2.801], [12.365, 6.354, 9.619], [9.684, 13.299, 2.193], [10.429, 9.39, 1.263], [0.372, 7.495, 4.15], [4.421, 10.091, 12.48], [6.862, 11.642, 6.953], [2.42, 7.429, 10.432], [7.18, 3.767, 2.7], [12.192, 1.075, 11.184], [7.514, 7.54, 2.949], [4.608, 4.007, 10.409]], "Se": [[12.507, 8.129, 6.384], [3.619, 12.236, 11.174], [5.978, 0.776, 7.391], [10.414, 5.216, 10.911], [0.718, 9.93, 11.96], [1.499, 3.632, 1.706], [6.068, 9.074, 4.419], [12.845, 0.602, 3.263], [3.623, 10.737, 1.565], [11.735, 4.344, 4.125], [2.555, 6.838, 7.878], [2.001, 5.64, 4.932], [4.685, 6.475, 11.167], [7.766, 7.045, 8.714], [9.119, 4.666, 1.181], [10.453, 9.082, 10.624], [11.679, 7.286, 0.42], [4.665, 0.648, 1.526], [2.33, 2.182, 7.684], [1.428, 0.173, 0.125], [4.339, 3.058, 4.533], [7.693, 7.579, 12.557], [12.217, 1.427, 6.767], [5.442, 4.95, 1.107], [7.817, 11.636, 9.366], [7.683, 11.736, 2.862], [3.03, 12.956, 5.088], [11.557, 11.722, 8.349], [11.119, 12.336, 12.393], [5.307, 4.358, 7.947], [9.961, 1.7, 10.063], [0.938, 5.415, 11.109], [2.024, 7.098, 1.161], [9.125, 9.228, 6.735], [12.573, 4.495, 7.869], [9.16, 1.511, 4.264], [7.445, 5.557, 4.579], [6.814, 11.064, 12.666], [8.945, 3.612, 7.145], [8.183, 1.149, 0.393], [12.897, 10.421, 2.07], [1.365, 10.54, 8.328], [7.222, 3.767, 11.069], [4.93, 9.915, 8.004], [2.231, 9.411, 4.701], [10.008, 8.322, 3.59], [11.68, 2.63, 13.22]]}}, "structure_relaxed_by_dft": {"cubic_cell_side_angstrom": 13.322, "positions_angstrom": {"Ge": [[7.608, 5.388, 13.186], [0.269, 8.589, 0.345], [0.814, 3.882, 4.36], [7.492, 4.644, 8.754], [6.558, 13.056, 0.989], [2.077, 1.686, 5.094], [9.84, 10.193, 8.582], [3.758, 0.076, 7.417], [3.227, 11.484, 8.856], [11.078, 10.096, 5.358], [11.305, 2.03, 4.625], [13.272, 2.047, 1.184], [10.783, 5.143, 6.955], [3.071, 8.638, 7.002], [9.298, 7.121, 10.482], [13.159, 11.772, 0.001]], "Sb": [[5.508, 0.972, 4.23], [10.003, 0.347, 7.684], [3.889, 8.715, 2.589], [12.902, 6.125, 9.355], [9.525, 13.072, 2.396], [10.202, 9.184, 0.892], [0.323, 7.652, 3.913], [4.414, 10.506, 12.293], [6.709, 11.48, 7.169], [2.449, 7.32, 10.747], [7.165, 3.88, 2.828], [12.211, 0.941, 11.06], [7.222, 7.77, 3.076], [4.681, 4.118, 10.824]], "Se": [[12.516, 8.247, 6.164], [3.191, 12.449, 11.033], [6.005, 0.585, 7.949], [10.484, 5.153, 10.532], [0.841, 10.122, 11.939], [1.046, 3.98, 1.917], [5.803, 9.183, 4.637], [12.581, 0.769, 3.071], [3.769, 11.06, 1.415], [11.572, 4.397, 4.47], [2.363, 6.517, 8.292], [1.969, 5.934, 4.842], [4.863, 6.626, 11.315], [7.666, 7.008, 8.764], [9.232, 4.752, 1.404], [10.761, 8.965, 10.365], [11.687, 7.215, 0.127], [4.762, 1.082, 1.716], [2.261, 1.844, 7.616], [1.346, 0.254, 0.348], [4.148, 3.086, 4.68], [8.023, 7.65, 12.528], [12.244, 1.154, 6.572], [5.596, 5.054, 1.021], [8.1, 11.533, 9.389], [7.319, 11.701, 2.797], [3.889, 12.413, 5.207], [11.636, 11.626, 8.028], [11.076, 12.378, 12.491], [5.267, 4.018, 8.296], [9.99, 1.54, 9.989], [0.997, 5.243, 11.368], [2.063, 7.305, 0.925], [9.102, 9.198, 6.596], [12.729, 3.987, 7.987], [9.04, 1.411, 4.4], [7.301, 5.742, 4.641], [6.655, 11.822, 12.321], [8.799, 3.457, 7.222], [8.404, 1.203, 0.58], [12.648, 10.295, 1.892], [1.453, 10.115, 8.227], [7.343, 3.858, 11.207], [5.04, 9.925, 8.568], [2.039, 9.589, 4.172], [9.821, 8.376, 3.351], [11.815, 2.81, 12.818]]}}, "run_times": ["a learned potential's quench at 0.5 K/ps in LAMMPS, 4 melts to a run, 4 runs (400 atoms): 5,082 to 5,350 s each on 4 vCPUs (AMD EPYC).", "a learned potential's quench of 6 small cells in LAMMPS (80 atoms): 218 s on 4 vCPUs (AMD EPYC).", "r²SCAN-D3 relaxation, 6 runs (77 to 80 atoms): 110 to 414 s each on 16 vCPUs (AMD EPYC, Intel Xeon).", "r²SCAN-D3 single point, 6 runs (77 to 80 atoms): 9 to 35 s each on 16 vCPUs (AMD EPYC, Intel Xeon).", "HSE06 single point, 6 runs (77 to 80 atoms): 26 to 93 s each on 16 vCPUs (AMD EPYC, Intel Xeon)."]}